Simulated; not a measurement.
{"material": "amorphous Si₇₉Sc₂₁ oxynitride with 19% N", "family": "silicate, aluminate and oxynitride glasses", "design": {"Al": 0, "Mg": 0, "Sr": 0, "La": 0, "Y": 0, "Sc": 21, "Ta": 0, "Ti": 0, "nitrogen": 19}, "nominal_atomic_percent": {"Si": 28.93, "Sc": 7.69, "O": 51.34, "N": 12.04}, "method": "One small cell of this glass, which a learned potential quenched from the melt. r²SCAN in the DFT code relaxed the atoms without spin, in a cell whose volume the potential had set, and HSE06 was run on the result. A gap lies between a cell's highest filled and lowest empty levels at Γ, so tail and defect states count. The formation energy is from the elements' crystals and O₂ and N₂ molecules, with no correction. The quench is many orders of magnitude faster than any real melt's, and the glass has no hydrogen or pores, so a deposited film may be denser or lighter. This composition may crystallise, unmix or lose nitrogen when it is really melted.", "check_against_measurements": "None of these values has been checked against measurements.", "atoms_in_the_cell": {"N": 10, "O": 42, "Sc": 6, "Si": 24}, "shows_crystalline_order": false, "formation_energy_ev_per_atom": -2.644, "r2scan_gap_ev": 3.618, "hse06_gap_ev": 4.842, "relaxation": {"converged": true, "steps": 8, "energy_change_ev": -0.133, "largest_force_left_ev_per_angstrom": 0.025}, "structure_from_the_learned_potential": {"cubic_cell_side_angstrom": 10.328, "positions_angstrom": {"N": [[5.816, 1.219, 3.199], [5.874, 3.003, 9.276], [4.944, 0.156, 10.025], [6.169, 7.517, 6.101], [8.397, 10.028, 6.177], [5.8, 7.734, 0.21], [1.969, 10.229, 9.447], [5.288, 5.663, 9.055], [7.516, 5.131, 0.237], [6.829, 4.757, 7.001]], "O": [[8.295, 2.348, 6.674], [2.458, 3.28, 0.995], [0.43, 0.94, 6.954], [6.741, 0.738, 8.14], [3.425, 7.93, 5.127], [0.329, 2.303, 4.022], [1.333, 7.549, 9.328], [0.364, 1.7, 1.43], [6.071, 1.407, 5.796], [10.249, 4.212, 1.177], [9.696, 6.544, 1.411], [8.852, 8.449, 3.183], [0.284, 5.874, 4.289], [0.466, 6.324, 6.962], [9.958, 9.27, 8.387], [2.84, 5.879, 0.817], [2.984, 4.78, 3.03], [4.992, 6.115, 4.131], [3.402, 0.116, 4.055], [0.54, 8.927, 5.813], [5.018, 4.196, 1.298], [9.998, 5.502, 9.281], [0.439, 10.139, 3.12], [0.75, 2.791, 9.39], [1.227, 7.898, 2.795], [8.544, 1.168, 2.917], [7.174, 3.373, 4.557], [4.619, 3.4, 4.478], [3.814, 8.532, 8.473], [2.358, 5.442, 8.3], [3.945, 1.12, 8.116], [7.153, 2.589, 1.275], [2.984, 5.189, 5.608], [9.295, 4.398, 5.913], [4.596, 9.371, 1.947], [8.503, 6.779, 5.896], [4.212, 3.792, 7.383], [10.279, 9.1, 0.724], [1.711, 3.279, 6.84], [7.038, 10.155, 1.226], [5.702, 8.912, 4.134], [7.576, 6.948, 8.456]], "Sc": [[0.986, 5.947, 2.466], [1.974, 9.064, 4.426], [7.749, 8.542, 4.842], [3.83, 6.938, 9.648], [0.077, 2.587, 5.881], [1.81, 1.646, 8.268]], "Si": [[0.881, 2.975, 0.627], [9.252, 5.364, 0.423], [6.397, 3.762, 0.451], [5.692, 9.328, 0.724], [3.432, 4.508, 1.442], [9.985, 9.801, 6.826], [10.204, 8.742, 2.331], [5.855, 2.355, 4.475], [4.968, 7.581, 4.963], [2.801, 4.461, 7.027], [7.145, 1.194, 2.107], [5.461, 1.35, 8.93], [10.159, 1.303, 2.884], [9.91, 5.942, 5.693], [0.718, 9.094, 9.607], [7.379, 0.932, 6.679], [3.596, 9.995, 9.058], [0.888, 6.213, 8.502], [3.96, 4.881, 4.355], [7.144, 6.51, 6.944], [4.796, 10.122, 3.362], [5.558, 4.293, 8.149], [6.625, 6.495, 9.744], [7.765, 3.77, 6.02]]}}, "structure_relaxed_by_dft": {"cubic_cell_side_angstrom": 10.328, "positions_angstrom": {"N": [[5.836, 1.2, 3.21], [5.869, 3.006, 9.265], [4.958, 0.146, 10.036], [6.134, 7.557, 6.158], [8.383, 10.048, 6.145], [5.85, 7.737, 0.216], [1.952, 10.227, 9.423], [5.311, 5.668, 9.058], [7.545, 5.128, 0.24], [6.786, 4.767, 6.973]], "O": [[8.278, 2.358, 6.687], [2.503, 3.294, 0.979], [0.43, 0.942, 6.943], [6.727, 0.726, 8.143], [3.397, 7.916, 5.135], [0.334, 2.245, 4.08], [1.293, 7.557, 9.307], [0.419, 1.72, 1.464], [6.046, 1.426, 5.819], [10.297, 4.223, 1.174], [9.734, 6.567, 1.38], [8.832, 8.438, 3.153], [0.27, 5.886, 4.282], [0.437, 6.311, 6.945], [9.925, 9.284, 8.366], [2.861, 5.896, 0.841], [3.009, 4.769, 3.033], [4.998, 6.107, 4.193], [3.396, 0.102, 4.052], [0.524, 8.93, 5.801], [5.042, 4.198, 1.296], [10.007, 5.469, 9.277], [0.427, 10.114, 3.107], [0.793, 2.764, 9.404], [1.225, 7.897, 2.742], [8.562, 1.195, 2.895], [7.169, 3.359, 4.551], [4.616, 3.387, 4.515], [3.831, 8.525, 8.512], [2.342, 5.46, 8.292], [3.935, 1.108, 8.134], [7.15, 2.576, 1.245], [2.974, 5.183, 5.603], [9.264, 4.402, 5.871], [4.62, 9.355, 1.949], [8.47, 6.784, 5.873], [4.187, 3.812, 7.411], [10.25, 9.114, 0.7], [1.697, 3.287, 6.854], [7.065, 10.153, 1.239], [5.676, 8.906, 4.163], [7.606, 6.927, 8.455]], "Sc": [[1.008, 5.963, 2.453], [1.971, 9.044, 4.415], [7.718, 8.552, 4.809], [3.874, 6.958, 9.675], [0.07, 2.599, 5.912], [1.831, 1.626, 8.262]], "Si": [[0.93, 2.982, 0.636], [9.282, 5.354, 0.426], [6.411, 3.768, 0.435], [5.728, 9.324, 0.731], [3.46, 4.523, 1.443], [9.963, 9.804, 6.806], [10.179, 8.729, 2.299], [5.858, 2.348, 4.478], [4.947, 7.585, 5.008], [2.774, 4.476, 7.031], [7.159, 1.193, 2.098], [5.452, 1.343, 8.941], [10.179, 1.284, 2.898], [9.872, 5.953, 5.668], [0.686, 9.101, 9.58], [7.36, 0.933, 6.685], [3.593, 9.988, 9.079], [0.869, 6.22, 8.492], [3.97, 4.873, 4.362], [7.127, 6.524, 6.95], [4.791, 10.114, 3.363], [5.548, 4.3, 8.149], [6.647, 6.499, 9.746], [7.744, 3.775, 6.015]]}}, "run_times": ["a learned potential's quench at 7 K/ps in LAMMPS, 4 melts to a run, 4 runs (396 to 401 atoms): 3,488 to 4,050 s each on 4 vCPUs (AMD EPYC, Intel Xeon).", "a learned potential's quench of 6 small cells in LAMMPS (82 atoms): 240 s on 4 vCPUs (AMD EPYC).", "r²SCAN relaxation, 6 runs (79 to 82 atoms): 25 to 121 s each on 16 vCPUs (AMD EPYC, Intel Xeon).", "r²SCAN single point, 6 runs (79 to 82 atoms): 5 to 19 s each on 16 vCPUs (AMD EPYC, Intel Xeon).", "HSE06 single point, 6 runs (79 to 82 atoms): 16 to 45 s each on 16 vCPUs (AMD EPYC, Intel Xeon)."]}